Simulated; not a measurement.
{"material": "amorphous Si₇₃Al₂₇ oxide", "family": "silicate, aluminate and oxynitride glasses", "design": {"Al": 27, "Mg": 0, "Sr": 0, "La": 0, "Y": 0, "Sc": 0, "Ta": 0, "Ti": 0, "nitrogen": 0}, "nominal_atomic_percent": {"Si": 25.48, "Al": 9.42, "O": 65.1}, "method": "One small cell of this glass, which a learned potential quenched from the melt. r²SCAN in the DFT code relaxed the atoms without spin, in a cell whose volume the potential had set, and HSE06 was run on the result. A gap lies between a cell's highest filled and lowest empty levels at Γ, so tail and defect states count. The formation energy is from the elements' crystals and O₂ and N₂ molecules, with no correction. The quench is many orders of magnitude faster than any real melt's, and the glass has no hydrogen or pores, so a deposited film may be denser or lighter. This composition may crystallise or unmix when it is really melted.", "check_against_measurements": "None of these values has been checked against measurements.", "atoms_in_the_cell": {"Al": 8, "O": 54, "Si": 21}, "shows_crystalline_order": false, "formation_energy_ev_per_atom": -2.943, "r2scan_gap_ev": 5.111, "hse06_gap_ev": 6.239, "relaxation": {"converged": true, "steps": 5, "energy_change_ev": -0.061, "largest_force_left_ev_per_angstrom": 0.02}, "structure_from_the_learned_potential": {"cubic_cell_side_angstrom": 10.64, "positions_angstrom": {"Al": [[10.154, 4.877, 7.556], [2.207, 1.825, 9.748], [7.389, 6.28, 7.191], [8.552, 9.744, 2.09], [2.722, 3.598, 1.643], [3.588, 10.319, 7.587], [4.876, 3.191, 0.306], [8.21, 5.105, 5.014]], "O": [[6.024, 0.483, 9.362], [3.106, 6.407, 7.439], [4.345, 5.914, 5.131], [2.728, 6.089, 10.021], [0.665, 1.642, 10.465], [9.936, 5.664, 2.062], [2.408, 9.382, 0.716], [9.576, 0.938, 6.713], [2.15, 9.214, 3.396], [9.334, 0.231, 1.108], [0.688, 5.841, 8.307], [6.678, 5.064, 6.035], [8.47, 9.708, 5.206], [0.551, 3.887, 3.838], [8.999, 5.717, 6.563], [7.696, 6.624, 0.88], [7.214, 6.211, 8.895], [7.247, 2.088, 7.593], [2.882, 10.021, 6.052], [0.175, 9.832, 9.898], [3.241, 7.168, 1.758], [5.235, 6.76, 10.631], [2.544, 0.104, 9.066], [5.043, 1.028, 3.509], [1.971, 5.017, 5.508], [5.575, 3.626, 4.198], [7.007, 9.916, 7.356], [2.382, 2.504, 5.677], [2.152, 7.608, 5.335], [0.426, 9.751, 5.316], [3.266, 2.387, 0.42], [4.513, 9.315, 2.476], [6.95, 10.009, 2.5], [7.943, 6.072, 3.6], [4.042, 4.688, 1.012], [9.632, 3.306, 7.887], [9.775, 1.072, 4.098], [2.502, 2.772, 8.315], [1.884, 8.218, 8.905], [7.064, 7.65, 6.249], [5.444, 3.037, 9.335], [1.135, 4.069, 1.274], [9.425, 3.05, 2.285], [4.478, 3.771, 6.63], [4.683, 9.173, 8.271], [5.812, 2.792, 1.659], [8.818, 3.52, 4.852], [3.012, 3.482, 3.339], [9.138, 8.173, 2.367], [6.867, 8.625, 9.808], [5.864, 9.56, 4.864], [9.028, 1.107, 9.266], [7.407, 1.881, 3.499], [4.477, 1.366, 7.403]], "Si": [[6.788, 7.029, 10.227], [5.91, 2.374, 3.19], [10.583, 4.2, 2.322], [5.607, 10.136, 3.345], [8.878, 1.88, 7.852], [1.932, 9.198, 5.032], [3.366, 2.66, 6.984], [5.882, 1.803, 8.424], [3.047, 8.772, 2.109], [7.085, 9.194, 5.889], [8.9, 2.408, 3.701], [9.755, 0.049, 5.373], [3.823, 6.247, 0.539], [6.163, 9.618, 8.722], [1.997, 3.682, 4.559], [8.641, 6.644, 2.248], [2.913, 6.296, 5.839], [2.055, 6.61, 8.661], [10.092, 0.598, 10.39], [5.233, 4.576, 5.442], [1.741, 9.493, 9.872]]}}, "structure_relaxed_by_dft": {"cubic_cell_side_angstrom": 10.64, "positions_angstrom": {"Al": [[10.128, 4.879, 7.606], [2.204, 1.829, 9.725], [7.386, 6.297, 7.209], [8.532, 9.734, 2.053], [2.711, 3.599, 1.629], [3.596, 10.288, 7.583], [4.881, 3.18, 0.3], [8.206, 5.114, 5.023]], "O": [[6.013, 0.484, 9.358], [3.084, 6.394, 7.436], [4.328, 5.92, 5.133], [2.731, 6.117, 10.029], [0.66, 1.635, 10.434], [9.947, 5.669, 2.072], [2.426, 9.355, 0.705], [9.584, 0.944, 6.715], [2.133, 9.198, 3.388], [9.328, 0.237, 1.101], [0.674, 5.838, 8.345], [6.666, 5.086, 6.046], [8.478, 9.722, 5.19], [0.544, 3.853, 3.834], [8.995, 5.717, 6.586], [7.701, 6.641, 0.893], [7.223, 6.208, 8.913], [7.256, 2.103, 7.603], [2.89, 9.974, 6.046], [0.177, 9.81, 9.915], [3.254, 7.163, 1.779], [5.245, 6.781, 10.633], [2.549, 0.096, 9.061], [5.042, 1.035, 3.518], [1.965, 4.983, 5.52], [5.603, 3.638, 4.204], [7.026, 9.941, 7.352], [2.383, 2.481, 5.654], [2.109, 7.581, 5.325], [0.428, 9.762, 5.311], [3.266, 2.388, 0.407], [4.506, 9.326, 2.498], [6.938, 10.008, 2.481], [7.957, 6.086, 3.615], [4.04, 4.692, 0.997], [9.652, 3.291, 7.925], [9.786, 1.1, 4.106], [2.492, 2.78, 8.288], [1.884, 8.227, 8.867], [7.09, 7.667, 6.26], [5.45, 3.037, 9.328], [1.119, 4.055, 1.273], [9.396, 3.073, 2.296], [4.456, 3.788, 6.617], [4.716, 9.159, 8.244], [5.799, 2.797, 1.668], [8.799, 3.524, 4.874], [3.014, 3.51, 3.328], [9.148, 8.183, 2.371], [6.888, 8.633, 9.798], [5.881, 9.573, 4.87], [9.017, 1.07, 9.257], [7.411, 1.869, 3.5], [4.47, 1.362, 7.395]], "Si": [[6.803, 7.041, 10.239], [5.915, 2.373, 3.197], [10.571, 4.195, 2.324], [5.613, 10.147, 3.356], [8.884, 1.868, 7.855], [1.92, 9.177, 5.024], [3.362, 2.651, 6.959], [5.89, 1.8, 8.422], [3.054, 8.767, 2.112], [7.101, 9.208, 5.889], [8.896, 2.422, 3.708], [9.754, 0.065, 5.367], [3.835, 6.26, 0.552], [6.182, 9.624, 8.716], [1.986, 3.663, 4.547], [8.654, 6.651, 2.262], [2.89, 6.274, 5.835], [2.051, 6.619, 8.664], [10.092, 0.58, 10.378], [5.233, 4.594, 5.437], [1.747, 9.483, 9.869]]}}, "run_times": ["a learned potential's quench at 7 K/ps in LAMMPS, 4 melts to a run, 4 runs (401 atoms): 2,966 to 3,001 s each on 4 vCPUs (AMD EPYC).", "a learned potential's quench of 6 small cells in LAMMPS (80 atoms): 197 s on 4 vCPUs (Intel Xeon).", "r²SCAN relaxation, 6 runs (78 to 83 atoms): 14 to 41 s each on 16 vCPUs (AMD EPYC, Intel Xeon).", "r²SCAN single point, 6 runs (78 to 83 atoms): 5 to 10 s each on 16 vCPUs (AMD EPYC).", "HSE06 single point, 6 runs (78 to 83 atoms): 11 to 22 s each on 16 vCPUs (AMD EPYC, Intel Xeon)."]}